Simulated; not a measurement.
{"series": "Adsorption of the fluoromethanes on a free monolayer of MoS₂", "what_changes": "the number of F", "about": "These values are gathered from the members' own records, and the series may have further members that aren't given here. A pair of members is compared in the methods that have both. The methods disagree on it if two put it in opposite orders, each by more than any stated margin, and it's otherwise too close to tell if one is within that margin. Signs are counted likewise. A percentage is null where the mean size is within the margin. Agreement between methods doesn't show that they're right.", "quantities": [{"quantity": "adsorption energy, in eV", "methods_and_checks": ["Plane-wave PAW DFT, with one adsorbate in a periodic slab's cell. A learned potential proposed the poses, r²SCAN+rVV10 relaxed the best, and the other functionals took its lowest structure, which they relaxed again on metals and left as it was elsewhere, so another form may be lower in them. Each value is for the lowest structure found in which the adsorbate stays whole, counted from the clean slab and the free adsorbate, and is negative for binding. A member that reacted in every start, or in effect in its lowest structure, is missing. Reactions weren't searched for and no barrier was calculated, so a member with no remark on a lower product may be only metastable too. Members can also differ in their cell, as each one's coverage shows, and unlike surfaces in their slab's thickness and in how fully they're ended."], "members": [{"member": "CH4", "note": "0.7 per nm²; no bond to the surface; its class is unchecked against measurements", "r²SCAN+rVV10": -0.12, "rev-vdW-DF2": -0.12, "RPBE-D3": -0.15, "HSE06-D3": -0.17, "ωB97M-V": -0.14}, {"member": "CH3F", "note": "0.7 per nm²; no bond to the surface; its class is unchecked against measurements", "r²SCAN+rVV10": -0.19, "rev-vdW-DF2": -0.17, "RPBE-D3": -0.17, "HSE06-D3": -0.21, "ωB97M-V": -0.21}, {"member": "CHF3", "note": "0.7 per nm²; no bond to the surface; its class is unchecked against measurements", "r²SCAN+rVV10": -0.19, "rev-vdW-DF2": -0.16, "RPBE-D3": -0.16, "HSE06-D3": -0.19, "ωB97M-V": -0.2}], "agreement": {"margin": 0.05, "all methods": {"on_each_member's_sign": {"agree": 3, "disagree": 0}, "on_each_pair's_order": {"agree": 0, "disagree": 0, "too_close_to_tell": 3}}, "rev-vdW-DF2 against r²SCAN+rVV10": {"on_each_member's_sign": {"agree": 3, "disagree": 0}, "on_each_pair's_order": {"agree": 0, "disagree": 0, "too_close_to_tell": 3}, "mean_difference": 0.0167, "mean_absolute_difference_as_percent_of_the_mean_size": 10.0, "mean_absolute_difference_in_changes_between_members_as_percent_of_their_mean_size": null}, "RPBE-D3 against r²SCAN+rVV10": {"on_each_member's_sign": {"agree": 3, "disagree": 0}, "on_each_pair's_order": {"agree": 0, "disagree": 0, "too_close_to_tell": 3}, "mean_difference": 0.00667, "mean_absolute_difference_as_percent_of_the_mean_size": 16.0, "mean_absolute_difference_in_changes_between_members_as_percent_of_their_mean_size": null}, "HSE06-D3 against r²SCAN+rVV10": {"on_each_member's_sign": {"agree": 3, "disagree": 0}, "on_each_pair's_order": {"agree": 0, "disagree": 0, "too_close_to_tell": 3}, "mean_difference": -0.0233, "mean_absolute_difference_as_percent_of_the_mean_size": 14.0, "mean_absolute_difference_in_changes_between_members_as_percent_of_their_mean_size": null}, "ωB97M-V against r²SCAN+rVV10": {"on_each_member's_sign": {"agree": 3, "disagree": 0}, "on_each_pair's_order": {"agree": 2, "disagree": 0, "too_close_to_tell": 1}, "mean_difference": -0.0167, "mean_absolute_difference_as_percent_of_the_mean_size": 10.0, "mean_absolute_difference_in_changes_between_members_as_percent_of_their_mean_size": null}}}]}